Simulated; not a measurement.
{"formula": "Y3SnS2", "space_group": "P-3m1", "property": "plasma frequency and Fermi velocity", "method": {"name": "r²SCAN", "program": "The DFT code and BoltzTraP2 26.3.1", "known_error": "In our tests on 28 metals, its plasma frequencies missed the measured ones by 13% in the median and were mostly too high, most of all in the magnets Fe and FeSn, at 1.7 and 2.6 times the measured."}, "notes": ["BoltzTraP2 interpolated the bands from 456 irreducible k-points. The sums over the Fermi surface are at 300 K, without spin–orbit coupling. The plasma frequency is Drude's, unscreened. All electrons are taken to have one mean free path λ, which isn't calculated. Correlations that make electrons heavier are left out."], "caution": "The crystal's structure or ground state is in some doubt; see the notes after the results.", "values": {"plasma_frequency_eV": 3.85, "rms_fermi_velocity_1e5_m_per_s": 4.76, "resistivity_times_mean_free_path_1e-16_ohm_m2": 17.3, "lowest_plasma_frequency_eV": 2.05, "highest_plasma_frequency_eV": 4.48, "resistivity_times_mean_free_path_along_best_axis_1e-16_ohm_m2": 12.9, "resistivity_times_mean_free_path_along_worst_axis_1e-16_ohm_m2": 53.5}, "structure": {"cell": {"a": 3.99, "c": 10.368}, "sites": [["Y", "1a", 0, 0, 0], ["Y", "2d", "1/3", "2/3", 0.3042], ["Sn", "1b", 0, 0, 0.5], ["S", "2d", "1/3", "2/3", 0.8477]], "relaxed_in": "r²SCAN", "starting_structure": "a guess, made by putting other elements into another crystal's structure, and relaxing or resizing it with learned potentials"}, "ground_state": {"method": "r²SCAN", "program": "dft", "energy_above_hull_meV_per_atom": 86, "magnetic_order": "none"}, "notes_on_the_results": {"notes": ["The plasma frequency is 4.48 eV in the ab plane and 2.05 along c, with a root mean square of 3.85. On their own k-mesh, these sums have 0.59 states per eV and atom at the Fermi level.", "The resistivity times λ is 12.9 × 10⁻¹⁶ Ω m² in the ab plane and 53.5 along c, with a harmonic mean of 17.3.", "The remaining notes are on the crystal's structure and ground state.", "Another structure of this formula, one built by analogy with a form of Y₃SiS₂, in space group Immm, lies 30 meV per atom below the crystal."]}, "run_times": {"this_property": ["r²SCAN single point with band energies, 2 runs (6 atoms, 400 k-points): 16 s (bands at 69 k-points) and 20 s (bands at 204 k-points) on 4 vCPUs (Intel Xeon).", "r²SCAN single point with band energies, 3 runs (6 atoms, 400 k-points): from 5 s (bands at 456 k-points) to 9 s (bands at 320 k-points) on 16 vCPUs, summing to 20 s.", "BoltzTraP2, band interpolation and Boltzmann transport, 3 runs (6 atoms, 4 bands): from 4 s (69 irreducible k-points) to 4 s (456 irreducible k-points) on 4 vCPUs (AMD EPYC), summing to 12 s.", "Together these used 8.5 vCPU-minutes."]}}